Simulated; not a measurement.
{"material": "I4/mmm WSi₂(110) on P2₁/m PbTi₃O₇(001)", "family": "metals on semiconductors and insulators", "design": {"substrate": "PbTi3O7", "film": "WSi2", "fit": 1}, "method": "One abrupt interface between two stoichiometric slabs in vacuum, at 0 K, with the film strained to the substrate. Indices are on the axes of each space group's standard setting. Each crystal was relaxed beforehand in r²SCAN+rVV10 in VASP. The learned potential PET-MAD ranked its faces and endings, and with D3 chose the arrangement, and but for magnetic metals and some other magnets set the film's thinning and inner displacements and each slab's far face, which DFT holds as they are. r²SCAN+rVV10 in our DFT code (PAW, 480 eV, dipole correction) relaxed up to 6 Å on each side of the interface, and the same atoms of each slab alone, for up to three pairs of endings. The values are those of the pair with the highest work of separation less the cost of its two cuts, which is the potential's less what the bare slabs gain in DFT. Band edges are those of the unstrained bulk crystals in HSE06, plus any spin–orbit shift from r²SCAN in VASP, lined up by the atoms' potentials in each slab's middle, and followed to the interface along any field there.", "check_against_measurements": {"summary": "The barriers were compared with published measurements on 249 pairs, whatever face was measured and with a pair's two barriers related by its measured gap, and were 0.45 eV off for electrons and 0.53 for holes (root mean square), with the largest misses on wide gaps. Their differences between two substrates under one metal beat predicting none, though for electrons only narrowly without the gaps of over 5 eV, but those between two metals on one substrate didn't: they were 0.44 eV off against 0.38, though 70% of those measured at 0.2 eV or more had the right sign. The works were compared with those of 62 pairs, mostly from liquid drops on ceramics or glass and then raised by 28% (the median by which the solid metals' calculated surface energies exceed their liquids' measured surface tensions), and were 0.76 J/m² too high on average, most of all on nitrides, SiC and diamond, and their differences were worse than predicting none (1.04 against 0.54 J/m²). The dipole is unchecked. Where two metals' barriers were calculated to differ by 0.65 eV or more, the measured difference was typically a third of that, so a ranking of metals is the calculation's, and may not hold in real contacts. The 25 electron barriers that were calculated at 0.6 eV or less, with 1.5 eV or more for holes, were 0.5 eV too low on average. About a fifth of the library was added after this comparison: most of its magnets, ordered alloys and semimetals, every crystal of over 24 atoms, and those with Pr, Nd or a noble gas. Eleven electron barriers with those metals, seven of them Cr's, were then 0.77 eV off, or 0.43 without Cr on BN, which was 2.2 eV too low. Three more were stopped unfinished.", "properties": {"electron barrier": {"bar": "missed, with an error in a change of substrate of 0.63 eV, against a bar of 0.40 and 1.31 for predicting no change", "least_change_taken_as_resolved": "0.65 eV"}, "hole barrier": {"bar": "missed, with an error in a change of substrate of 0.80 eV, against a bar of 0.40 and 1.71 for predicting no change", "least_change_taken_as_resolved": "0.8 eV"}}, "failed": {"a barrier's change between two metals on one substrate": "an error of 0.44 eV, against a bar of 0.40 and 0.38 for predicting no change", "work of separation": "an error in a change of 1.04 J/m², against a bar of 0.45 and 0.54 for predicting no change"}}, "known_limit": "Against measurements of liquid metals on crystals with a gap, this method's works of separation did worse than predicting no change. They are those of ideal, clean faces, and can be many times the measured ones, above all on diamond, SiC and nitrides.", "warnings": ["Nothing tests how far the two crystals would react in time, or whether this interface could be grown. Other faces, endings or oxygen contents can give very different values."], "substrate": {"formula": "PbTi3O7", "space_group": "P2_1/m", "lattice_lengths_A": [6.585, 3.808, 10.722], "face": "(001)", "cells_in_the_ending": 1, "outer_planes_before_relaxing": "O, TiO at 0.8 Å, O at 1.0 Å, Ti at 1.6 Å", "on_the_relaxed_bare_face": "each element's outermost atom lies at a depth of 0.0 Å for O, 0.7 Å for Ti and 5.8 Å for Pb", "hse06_gap_eV": 3.29, "r2scan_rvv10_gap_without_spin_orbit_coupling_eV": 2.32, "spin_orbit_coupling_included": true, "bare_ionisation_energy_eV": 7.18, "bare_electron_affinity_eV": 3.89}, "film": {"formula": "WSi2", "space_group": "I4/mmm", "lattice_lengths_A": [3.204, 3.204, 7.795], "face": "(110)", "cells_in_the_ending": 1, "outer_planes_before_relaxing": "WSi₂, WSi₂ at 2.3 Å", "on_the_relaxed_bare_face": "each element's outermost atom lies at a depth of 0.0 Å for Si and 0.2 Å for W", "note": "The lattice lengths are the unstrained crystal's, and the bare levels the strained film's.", "bare_work_function_eV": 4.32}, "fit": "3 cells of WSi₂(110) on 2 of PbTi₃O₇(001), with [3-3-1] along [1-10], in 50.1 Å² and 142 atoms; the film is strained by −2.4% and −3.0% in the plane and +0.7% along its normal", "values": {"electron_barrier_eV": 0.97, "hole_barrier_eV": 2.31, "work_of_separation_J_per_m2": 1.44, "shortest_distance_across_A": 1.7, "interface_dipole_eV": -0.55}, "standard_errors": {}, "definitions": {"electron_barrier_eV": "The substrate's conduction edge less the Fermi level.", "hole_barrier_eV": "The Fermi level less the substrate's valence edge.", "work_of_separation_J_per_m2": "The energy to part the interface into two relaxed slabs, with the film still strained.", "shortest_distance_across_A": "The shortest distance between an atom of the substrate and one of the film.", "interface_dipole_eV": "How far joining raises the film's levels against the substrate's, from where a common vacuum level puts them."}, "search": ["the learned potential PET-MAD, with D3's dispersion, relaxed 32 placings of 2 pairs of endings, and has a work of separation of 1.73 J/m² for this one", "PbTi₃O₇ ends, before relaxing and in one cell of its face, in O, TiO at 0.8 Å, O at 1.0 Å, Ti at 1.6 Å", "WSi₂ ends, before relaxing and in one cell of its face, in WSi₂, WSi₂ at 2.3 Å"], "other_endings": ["in the same DFT with PbTi₃O₇ ending in PbO, TiO at 0.9 Å, O at 1.3 Å, O₂ at 2.5 Å, which ranks 0.28 J/m² behind: electron barrier 0.99 eV, hole barrier 2.29 eV, dipole +0.52 eV and work of separation 1.16 J/m², with a bare ionisation energy of 6.09 eV for PbTi₃O₇ and W–O nearest across (its joined cell's furthest atom, of O, moved 2.71 Å; less sure, for a rearranged joined cell)"], "bonding": "shortest distance across 1.70 Å (Si–O, the film's atom first); contacts within 1.17 times their covalent radii and 0.7 Å of both atoms' shortest: Si–O 2.0 per nm² at 1.70 Å, W–O 4.0 per nm² at 2.02–2.21 Å, W–Ti 2.0 per nm² at 2.75 Å, Si–Ti 4.0 per nm² at 2.76–2.92 Å", "structure": {"cell_A": [[3.808, 6.585, 0.0], [-3.808, 6.585, 0.0], [0.0, 0.0, 48.0]], "symbols": "O Pb Ti O O O O Ti Pb O O Ti O O Ti O O Ti O O Ti O O Pb Ti O O O O Ti Pb O O Ti O O Ti O O Ti O O Ti O O Pb Ti O O O O Ti Pb O O Ti O O Ti O O Ti O O Ti O O Pb Ti O O O O Ti Pb O O Ti O O Ti O O Ti O O Ti O W Si Si W Si Si W Si Si W Si Si W Si Si W Si Si W Si Si W Si Si W Si Si W Si Si W Si Si W Si Si W Si Si W Si Si W Si Si W Si Si W Si Si W Si Si", "substrate_atoms": 88, "positions_from_the_learned_potential_A": [[-0.95, 7.76, 7.16], [0.95, 2.67, 7.41], [2.85, 6.39, 8.36], [0.95, 6.57, 8.65], [-0.95, 11.15, 8.32], [0.95, 2.52, 9.72], [-0.96, 7.14, 10.18], [-2.86, 7.36, 10.45], [-0.95, 10.41, 10.57], [0.95, 5.47, 11.17], [-2.86, 7.72, 12.34], [0.95, 5.73, 12.96], [0.95, 3.81, 13.25], [2.86, 5.81, 13.37], [0.95, 2.18, 13.93], [-0.95, 8.5, 14.39], [-2.86, 6.68, 14.84], [2.86, 6.42, 15.3], [0.95, 2.79, 15.87], [-0.95, 11.37, 15.98], [-0.95, 9.45, 16.27], [-0.95, 7.48, 16.89], [-0.95, 9.74, 18.07], [0.95, 4.88, 18.32], [-0.95, 7.86, 18.85], [-2.86, 8.07, 19.14], [2.86, 6.07, 19.34], [0.95, 4.05, 20.51], [-0.95, 8.64, 20.71], [0.95, 2.26, 21.0], [2.86, 5.24, 21.53], [-2.86, 6.97, 21.78], [0.91, 2.62, 22.96], [-2.85, 7.22, 23.57], [0.9, 5.3, 23.81], [-0.93, 7.34, 23.93], [0.91, 3.71, 24.53], [-0.97, 10.08, 25.03], [-2.86, 8.11, 25.39], [-0.96, 7.93, 25.84], [0.97, 4.44, 26.44], [2.75, 6.45, 27.16], [-1.03, 10.94, 26.93], [-1.1, 9.03, 27.36], [2.85, 7.76, 7.16], [0.95, 9.25, 7.41], [-0.96, 6.39, 8.36], [-2.86, 6.57, 8.65], [-0.95, 4.56, 8.32], [0.95, 9.1, 9.72], [2.85, 7.14, 10.18], [0.95, 7.36, 10.45], [-0.95, 3.82, 10.57], [-2.86, 5.47, 11.17], [0.95, 7.72, 12.34], [-2.86, 5.73, 12.96], [0.95, 10.39, 13.25], [-0.95, 5.81, 13.37], [0.95, 8.76, 13.93], [-0.95, 1.92, 14.39], [0.95, 6.68, 14.84], [-0.95, 6.42, 15.3], [0.95, 9.37, 15.87], [-0.95, 4.78, 15.98], [-0.95, 2.87, 16.27], [2.86, 7.48, 16.89], [-0.95, 3.15, 18.07], [0.95, 11.46, 18.32], [2.86, 7.86, 18.85], [0.95, 8.07, 19.14], [-0.95, 6.07, 19.34], [0.95, 10.63, 20.51], [-0.95, 2.05, 20.71], [0.95, 8.84, 21.0], [-0.95, 5.24, 21.53], [0.95, 6.97, 21.78], [0.97, 9.2, 22.98], [0.96, 7.24, 23.56], [-2.82, 5.31, 23.83], [2.85, 7.19, 24.07], [0.96, 10.29, 24.55], [-0.97, 3.46, 25.03], [0.97, 8.17, 25.49], [2.85, 7.84, 25.94], [0.91, 10.95, 26.46], [-0.94, 6.33, 26.59], [-1.01, 4.5, 26.88], [-0.53, 2.47, 27.31], [0.58, 9.96, 40.65], [1.86, 7.74, 40.84], [3.1, 5.59, 40.84], [2.48, 6.66, 38.43], [-0.06, 11.06, 38.51], [1.22, 8.85, 38.5], [0.58, 9.96, 36.21], [1.85, 7.76, 36.2], [3.12, 5.57, 36.21], [2.48, 6.66, 33.95], [-0.06, 11.06, 33.95], [1.22, 8.85, 33.94], [0.57, 9.95, 31.72], [1.86, 7.75, 31.62], [3.11, 5.57, 31.65], [-1.33, 4.5, 29.59], [0.03, 11.07, 29.48], [1.25, 8.88, 29.43], [0.58, 5.57, 40.65], [1.86, 3.35, 40.84], [-0.7, 7.78, 40.84], [-1.32, 8.86, 38.43], [-0.06, 6.67, 38.51], [1.22, 4.46, 38.5], [0.58, 5.57, 36.21], [1.85, 3.37, 36.2], [-0.69, 7.76, 36.21], [-1.32, 8.86, 33.95], [-0.06, 6.67, 33.94], [1.21, 4.47, 33.94], [0.59, 5.57, 31.71], [1.84, 3.37, 31.65], [-0.68, 7.76, 31.63], [2.49, 6.62, 29.34], [-0.06, 6.64, 29.32], [1.14, 4.47, 29.42], [0.58, 1.18, 40.65], [-1.95, 5.55, 40.84], [-0.7, 3.39, 40.84], [-1.32, 4.47, 38.43], [-0.06, 2.28, 38.51], [-2.59, 6.66, 38.5], [0.58, 1.18, 36.21], [-1.96, 5.56, 36.2], [-0.69, 3.37, 36.21], [-1.32, 4.47, 33.95], [-0.06, 2.27, 33.95], [-2.6, 6.67, 33.94], [0.59, 1.17, 31.71], [-1.96, 5.58, 31.7], [-0.68, 3.34, 31.66], [-1.31, 8.9, 29.4], [-0.12, 2.3, 28.95], [-2.57, 6.72, 29.41]], "relaxed_positions_A": [[-0.95, 7.76, 7.16], [0.95, 2.67, 7.41], [2.85, 6.39, 8.36], [0.95, 6.57, 8.65], [-0.95, 11.15, 8.32], [0.95, 2.52, 9.72], [-0.96, 7.14, 10.18], [-2.86, 7.36, 10.45], [-0.95, 10.41, 10.57], [0.95, 5.47, 11.17], [-2.86, 7.72, 12.34], [0.95, 5.73, 12.96], [0.95, 3.81, 13.25], [2.86, 5.81, 13.37], [0.95, 2.18, 13.93], [-0.95, 8.5, 14.39], [-2.86, 6.68, 14.84], [2.86, 6.42, 15.3], [0.95, 2.79, 15.87], [-0.95, 11.37, 15.98], [-0.95, 9.45, 16.27], [-0.95, 7.48, 16.89], [-0.95, 9.74, 18.07], [0.95, 4.88, 18.32], [-0.95, 7.86, 18.85], [-2.86, 8.07, 19.14], [2.86, 6.07, 19.34], [0.95, 4.05, 20.51], [-0.95, 8.64, 20.71], [0.95, 2.26, 21.0], [2.86, 5.24, 21.53], [-2.86, 6.97, 21.78], [0.91, 2.63, 22.95], [-2.86, 7.24, 23.57], [0.88, 5.32, 23.82], [-0.95, 7.33, 23.93], [0.91, 3.72, 24.55], [-0.98, 10.08, 25.0], [-2.86, 8.15, 25.38], [-0.98, 7.93, 25.83], [0.96, 4.44, 26.44], [2.74, 6.52, 27.13], [-1.06, 10.95, 26.97], [-1.07, 9.03, 27.35], [2.85, 7.76, 7.16], [0.95, 9.25, 7.41], [-0.96, 6.39, 8.36], [-2.86, 6.57, 8.65], [-0.95, 4.56, 8.32], [0.95, 9.1, 9.72], [2.85, 7.14, 10.18], [0.95, 7.36, 10.45], [-0.95, 3.82, 10.57], [-2.86, 5.47, 11.17], [0.95, 7.72, 12.34], [-2.86, 5.73, 12.96], [0.95, 10.39, 13.25], [-0.95, 5.81, 13.37], [0.95, 8.76, 13.93], [-0.95, 1.92, 14.39], [0.95, 6.68, 14.84], [-0.95, 6.42, 15.3], [0.95, 9.37, 15.87], [-0.95, 4.78, 15.98], [-0.95, 2.87, 16.27], [2.86, 7.48, 16.89], [-0.95, 3.15, 18.07], [0.95, 11.46, 18.32], [2.86, 7.86, 18.85], [0.95, 8.07, 19.14], [-0.95, 6.07, 19.34], [0.95, 10.63, 20.51], [-0.95, 2.05, 20.71], [0.95, 8.84, 21.0], [-0.95, 5.24, 21.53], [0.95, 6.97, 21.78], [0.96, 9.2, 22.96], [0.95, 7.25, 23.56], [-2.82, 5.32, 23.85], [2.84, 7.2, 24.07], [0.93, 10.3, 24.57], [-0.99, 3.42, 25.04], [0.95, 8.2, 25.47], [2.84, 7.9, 25.93], [0.88, 10.95, 26.48], [-0.95, 6.34, 26.61], [-1.05, 4.51, 26.9], [-0.52, 2.51, 27.33], [0.61, 10.0, 40.73], [1.89, 7.79, 40.92], [3.13, 5.63, 40.92], [2.51, 6.71, 38.51], [-0.03, 11.1, 38.59], [1.25, 8.9, 38.58], [0.61, 10.0, 36.29], [1.88, 7.8, 36.28], [3.15, 5.61, 36.29], [2.51, 6.71, 34.01], [-0.03, 11.1, 34.01], [1.24, 8.9, 34.0], [0.59, 9.98, 31.74], [1.9, 7.79, 31.66], [3.14, 5.61, 31.67], [-1.29, 4.53, 29.63], [0.09, 11.12, 29.48], [1.29, 8.93, 29.49], [0.61, 5.61, 40.73], [1.89, 3.4, 40.92], [-0.67, 7.83, 40.92], [-1.29, 8.9, 38.51], [-0.03, 6.71, 38.59], [1.25, 4.51, 38.58], [0.61, 5.61, 36.29], [1.88, 3.41, 36.28], [-0.66, 7.81, 36.29], [-1.29, 8.9, 34.01], [-0.03, 6.71, 34.0], [1.24, 4.51, 34.0], [0.63, 5.63, 31.73], [1.87, 3.41, 31.66], [-0.66, 7.82, 31.68], [2.52, 6.64, 29.32], [-0.03, 6.67, 29.38], [1.16, 4.5, 29.42], [0.61, 1.22, 40.73], [-1.92, 5.59, 40.92], [-0.67, 3.44, 40.92], [-1.29, 4.51, 38.51], [-0.03, 2.32, 38.59], [-2.56, 6.7, 38.58], [0.61, 1.22, 36.29], [-1.93, 5.61, 36.28], [-0.66, 3.42, 36.29], [-1.29, 4.51, 34.01], [-0.02, 2.32, 34.01], [-2.57, 6.71, 33.99], [0.61, 1.21, 31.74], [-1.93, 5.63, 31.75], [-0.65, 3.4, 31.72], [-1.27, 8.96, 29.36], [-0.1, 2.34, 28.97], [-2.54, 6.76, 29.43]], "largest_force_eV_per_A": 0.055}, "run_times": ["structure search with the learned potential PET-MAD and D3 (142 atoms): 272 s on 16 vCPUs (AMD EPYC).", "r²SCAN+rVV10 potentials and edges of a bulk crystal in our DFT code (22 atoms): 18 s on 16 vCPUs (AMD EPYC).", "HSE06 band edges of a bulk crystal in our DFT code (22 atoms): 10 s on 60 vCPUs (AMD EPYC).", "r²SCAN+rVV10 relaxation of a slab in our DFT code, 5 runs (54 to 142 atoms): 125 to 2,506 s each on 16 vCPUs (AMD EPYC, Intel Xeon).", "r²SCAN+rVV10 single point of a slab in our DFT code, 2 runs (142 atoms): 196 to 293 s each on 60 vCPUs (AMD EPYC, Intel Xeon).", "r²SCAN+rVV10 single point of a slab in our DFT code, 3 runs (54 to 88 atoms): 48 to 206 s each on 16 vCPUs (AMD EPYC, Intel Xeon)."]}